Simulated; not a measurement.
{"material": "P-3m1 CaZn₂P₂(10-11) on I-42d CuAlS₂(101)", "family": "junctions of semiconductors and insulators", "design": {"substrate": "CuAlS2", "film": "CaZn2P2", "fit": 1}, "method": "One abrupt interface between two stoichiometric slabs in vacuum, at 0 K, with the film strained to the substrate. Indices are on the axes of each space group's standard setting. Each crystal was relaxed beforehand in r²SCAN+rVV10 in VASP. The learned potential PET-MAD ranked its faces and endings, and with D3 chose the arrangement, and but for magnetic metals and some other magnets set the film's thinning and inner displacements and each slab's far face, which DFT holds as they are. r²SCAN+rVV10 in our DFT code (PAW, 480 eV, dipole correction) relaxed up to 6 Å on each side of the interface, and the same atoms of each slab alone, for up to three pairs of endings. The values are those of the pair with the highest work of separation less the cost of its two cuts, which is the potential's less what the bare slabs gain in DFT. Band edges are those of the unstrained bulk crystals in HSE06, plus any spin–orbit shift from r²SCAN in VASP, lined up by the atoms' potentials in each slab's middle, and followed to the interface along any field there.", "check_against_measurements": {"summary": "The valence offsets were compared with published measurements on 103 pairs, whatever face was measured, and the conduction offsets on 40, many of them derived from measured gaps. They were 0.91 and 0.93 eV off (root mean square). Half of the valence offsets were within 0.38 eV, but 19 missed by over 1 eV, and the worst by 3.9 eV. Sorted afterwards, those with a face that is said to be made neutral by a partly filled plane, or with a warning of a field, did no better than predicting no change, and those with a gap of over 6 eV were about 1.2 eV off. The work and the dipole are unchecked. About a fifth of the library was added after this comparison: most of its magnets, ordered alloys and semimetals, every crystal of over 24 atoms, and those with Pr, Nd or a noble gas.", "properties": {"valence offset": {"bar": "missed, with a mean error in a change of 0.92 eV, against a bar of 0.35 and 1.76 for predicting no change", "least_change_taken_as_resolved": "0.95 eV"}, "conduction offset": {"bar": "missed, with a mean error in a change of 0.70 eV, against a bar of 0.35 and 1.42 for predicting no change", "least_change_taken_as_resolved": "0.95 eV"}}}, "known_limit": "Our DFT code often warns that a k-mesh, which is shifted off Γ, lacks the crystal's symmetry. For 107 bulk crystals with that warning, the HSE06 gaps were within 0.1 eV of VASP's. Its effect on the slabs is untested.", "warnings": ["Nothing tests how far the two crystals would react in time, or whether this interface could be grown. Other faces, endings or oxygen contents can give very different values."], "substrate": {"formula": "CuAlS2", "space_group": "I-42d", "lattice_lengths_A": [5.277, 5.277, 10.446], "face": "(101)", "cells_in_the_ending": 1, "outer_planes_before_relaxing": "Cu, S at 0.6 Å, Cu at 1.2 Å, S at 1.8 Å", "on_the_relaxed_bare_face": "each element's outermost atom lies at a depth of 0.0 Å for S, 0.5 Å for Cu and 1.9 Å for Al", "hse06_gap_eV": 3.14, "r2scan_rvv10_gap_without_spin_orbit_coupling_eV": 2.24, "spin_orbit_coupling_included": true, "bare_ionisation_energy_eV": 6.24, "bare_electron_affinity_eV": 3.11}, "film": {"formula": "CaZn2P2", "space_group": "P-3m1", "lattice_lengths_A": [4.004, 4.004, 6.79], "face": "(10-11)", "cells_in_the_ending": 1, "outer_planes_before_relaxing": "Zn, CaP at 0.8 Å, P at 1.1 Å, Zn at 1.9 Å", "on_the_relaxed_bare_face": "each element's outermost atom lies at a depth of 0.0 Å for Zn, 0.1 Å for P and 0.4 Å for Ca", "note": "The lattice lengths are the unstrained crystal's, and the bare levels the strained film's.", "hse06_gap_eV": 1.5, "r2scan_rvv10_gap_without_spin_orbit_coupling_eV": 1.08, "spin_orbit_coupling_included": true, "bare_ionisation_energy_eV": 4.29, "bare_electron_affinity_eV": 2.79}, "fit": "3 cells of CaZn₂P₂(10-11) on 3 of CuAlS₂(101), with [01-1-1] along [1-3-1], in 92.6 Å² and 216 atoms; the film is strained by +3.8% and −2.6% in the plane and −0.3% along its normal", "values": {"valence_offset_eV": 1.31, "conduction_offset_eV": -0.33, "work_of_separation_J_per_m2": 0.64, "shortest_distance_across_A": 2.24, "interface_dipole_eV": -0.64, "alignment": "straddling (type I), with the lower conduction edge in CaZn₂P₂ and the higher valence edge in CaZn₂P₂"}, "standard_errors": {}, "definitions": {"valence_offset_eV": "The film's valence edge less the substrate's.", "conduction_offset_eV": "The film's conduction edge less the substrate's.", "work_of_separation_J_per_m2": "The energy to part the interface into two relaxed slabs, with the film still strained.", "shortest_distance_across_A": "The shortest distance between an atom of the substrate and one of the film.", "interface_dipole_eV": "How far joining raises the film's levels against the substrate's, from where a common vacuum level puts them."}, "search": ["the learned potential PET-MAD, with D3's dispersion, relaxed 32 placings of 2 pairs of endings, and has a work of separation of 0.69 J/m² for this one", "CuAlS₂ ends, before relaxing and in one cell of its face, in Cu, S at 0.6 Å, Cu at 1.2 Å, S at 1.8 Å", "CaZn₂P₂ ends, before relaxing and in one cell of its face, in Zn, CaP at 0.8 Å, P at 1.1 Å, Zn at 1.9 Å"], "other_endings": ["in the same DFT with CuAlS₂ ending in S, Al at 0.6 Å, S at 1.1 Å, Al at 1.7 Å, which ranks 0.12 J/m² behind: valence offset +1.31 eV, conduction offset −0.33 eV, dipole −0.91 eV and work of separation 0.52 J/m², with a bare ionisation energy of 6.51 eV for CuAlS₂ and Zn–S nearest across (its joined cell's furthest atom, of Al, moved 1.17 Å)"], "bonding": "shortest distance across 2.24 Å (P–Cu, the film's atom first); contacts within 1.17 times their covalent radii and 0.7 Å of both atoms' shortest: P–Cu 3.2 per nm² at 2.24–2.30 Å, Zn–S 1.1 per nm² at 2.41 Å, Zn–Cu 2.2 per nm² at 2.48–2.61 Å, Ca–S 2.2 per nm² at 2.85–2.96 Å", "structure": {"cell_A": [[7.916, 5.852, 0.0], [-7.916, 5.852, 0.0], [0.0, 0.0, 56.0]], "symbols": "S Al S Al S Cu S Cu S Al S Al S Cu S Cu S Al S Al S Cu S Cu S Al S Al S Cu S Cu S Al S Al S Cu S Cu S Al S Al S Cu S Cu S Al S Al S Cu S Cu S Al S Al S Cu S Cu S Al S Al S Cu S Cu S Al S Al S Cu S Cu S Al S Al S Cu S Cu S Al S Al S Cu S Cu Zn P Ca P Zn Zn P Ca P Zn Zn P Ca P Zn Zn P Ca P Zn Zn P Ca P Zn Zn P Ca P Zn Zn P Ca P Zn Zn P Ca P Zn Zn P Ca P Zn Zn P Ca P Zn Zn P Ca P Zn Zn P Ca P Zn Zn P Ca P Zn Zn P Ca P Zn Zn P Ca P Zn Zn P Ca P Zn Zn P Ca P Zn Zn P Ca P Zn Zn P Ca P Zn Zn P Ca P Zn Zn P Ca P Zn Zn P Ca P Zn Zn P Ca P Zn Zn P Ca P Zn", "substrate_atoms": 96, "positions_from_the_learned_potential_A": [[-1.31, 7.48, 6.9], [-0.41, 9.06, 8.06], [-3.97, 5.18, 7.83], [2.65, 6.82, 8.54], [1.41, 8.64, 9.24], [-5.12, 4.57, 9.7], [-1.35, 6.27, 10.35], [-0.04, 8.06, 10.9], [-3.95, 4.0, 11.58], [-0.0, 11.61, 12.13], [1.35, 7.52, 12.71], [2.64, 9.28, 13.3], [-6.6, 5.17, 13.86], [-0.0, 6.94, 14.48], [3.92, 8.71, 15.07], [-0.0, 10.47, 15.66], [1.32, 6.39, 16.28], [2.64, 8.13, 16.84], [1.35, 9.89, 17.43], [-5.28, 5.8, 18.01], [-1.32, 7.55, 18.57], [-0.0, 9.32, 19.19], [-3.96, 5.22, 19.78], [2.68, 6.97, 20.42], [1.34, 8.77, 20.94], [-5.21, 4.61, 21.55], [-1.25, 6.41, 22.11], [0.02, 8.21, 22.68], [-4.05, 3.99, 23.45], [-2.93, 5.9, 23.46], [1.05, 7.67, 24.54], [2.24, 9.48, 25.13], [1.33, 1.63, 6.9], [2.22, 3.2, 8.06], [6.58, 5.18, 7.83], [-2.63, 6.82, 8.54], [-3.87, 8.64, 9.24], [5.43, 4.57, 9.7], [-6.63, 6.27, 10.35], [2.6, 2.21, 10.9], [-1.31, 9.86, 11.58], [2.64, 5.75, 12.13], [-3.92, 7.52, 12.71], [-2.64, 9.28, 13.3], [3.96, 5.17, 13.86], [-5.28, 6.94, 14.48], [-1.35, 8.71, 15.07], [2.64, 4.61, 15.66], [-3.96, 6.39, 16.28], [-2.64, 8.13, 16.84], [3.99, 4.04, 17.43], [5.28, 5.8, 18.01], [1.32, 1.7, 18.57], [2.64, 3.47, 19.19], [6.59, 5.26, 19.76], [-2.63, 6.98, 20.37], [-3.9, 8.81, 20.89], [5.28, 4.71, 21.5], [-6.42, 6.46, 22.0], [2.7, 2.42, 22.61], [-1.27, 10.01, 23.22], [-0.16, 0.22, 23.37], [-3.95, 7.69, 24.29], [-2.69, 9.49, 24.87], [3.97, 7.48, 6.9], [-3.05, 3.2, 8.06], [1.31, 5.18, 7.83], [0.01, 0.97, 8.54], [-1.23, 2.79, 9.24], [0.16, 4.57, 9.7], [3.93, 6.27, 10.35], [-2.68, 2.21, 10.9], [1.33, 4.0, 11.58], [-2.64, 5.75, 12.13], [-1.28, 1.66, 12.71], [-0.0, 3.42, 13.3], [-1.32, 5.17, 13.86], [5.28, 6.94, 14.48], [1.28, 2.85, 15.07], [-2.64, 4.61, 15.66], [6.6, 6.39, 16.28], [-0.0, 2.28, 16.84], [-1.28, 4.04, 17.43], [-0.0, 5.8, 18.01], [3.96, 7.55, 18.57], [-2.64, 3.47, 19.19], [1.3, 5.23, 19.8], [-0.02, 1.18, 20.39], [-1.36, 2.94, 21.01], [0.02, 4.64, 21.57], [4.03, 6.46, 22.22], [-2.55, 2.34, 22.85], [1.34, 4.07, 23.36], [2.27, 6.1, 23.55], [-1.2, 1.76, 24.52], [0.76, 2.69, 25.17], [-1.48, 10.18, 49.1], [-2.73, 8.23, 48.98], [3.03, 4.33, 48.71], [0.84, 2.38, 48.61], [-0.18, 4.33, 47.69], [-3.11, 8.23, 46.59], [3.56, 4.33, 45.86], [1.35, 2.38, 45.64], [-0.85, 8.23, 45.41], [5.84, 4.33, 44.75], [3.1, 4.33, 43.5], [1.9, 2.38, 42.79], [-0.31, 4.33, 42.58], [5.41, 4.33, 42.38], [-3.72, 8.23, 41.67], [1.46, 2.38, 40.42], [0.26, 4.33, 39.71], [-1.94, 10.18, 39.51], [-4.14, 8.23, 39.31], [2.56, 4.33, 38.6], [-0.17, 4.33, 37.34], [-1.38, 10.18, 36.63], [-3.58, 8.23, 36.43], [2.13, 4.33, 36.23], [0.92, 2.38, 35.52], [-1.81, 10.18, 34.26], [-3.02, 8.23, 33.55], [2.7, 4.33, 33.35], [0.5, 2.38, 33.15], [-0.71, 8.23, 32.44], [-3.44, 8.21, 31.19], [3.26, 4.29, 30.52], [0.99, 2.37, 30.27], [-1.15, 8.23, 30.06], [5.55, 4.3, 29.37], [2.63, 4.3, 28.24], [1.49, 2.41, 27.3], [-0.5, 8.18, 26.98], [5.05, 4.35, 26.99], [-4.12, 8.19, 26.6], [-1.48, 2.38, 49.1], [5.19, 6.28, 48.98], [3.03, 8.23, 48.71], [0.84, 6.28, 48.61], [-0.18, 8.23, 47.69], [4.8, 6.28, 46.59], [3.56, 8.23, 45.86], [1.35, 6.28, 45.64], [7.07, 6.28, 45.41], [-2.08, 2.38, 44.75], [3.1, 8.23, 43.5], [1.9, 6.28, 42.79], [-0.31, 8.23, 42.58], [-2.51, 2.38, 42.38], [4.2, 6.28, 41.67], [1.46, 6.28, 40.42], [0.26, 8.23, 39.71], [-1.94, 2.38, 39.51], [3.77, 6.28, 39.31], [2.56, 8.23, 38.6], [-0.17, 8.23, 37.34], [-1.38, 2.38, 36.63], [4.33, 6.28, 36.43], [2.13, 8.23, 36.23], [0.92, 6.28, 35.52], [-1.81, 2.38, 34.26], [4.9, 6.28, 33.55], [2.7, 8.23, 33.35], [0.5, 6.28, 33.15], [7.2, 6.28, 32.44], [4.43, 6.28, 31.19], [3.17, 8.25, 30.57], [1.04, 6.28, 30.31], [6.73, 6.28, 30.06], [-2.45, 2.38, 29.48], [2.65, 8.26, 28.24], [1.52, 6.23, 27.49], [7.15, 6.34, 27.0], [-2.98, 2.4, 27.18], [3.76, 6.29, 26.76], [-1.48, 6.28, 49.1], [-2.73, 4.33, 48.98], [-4.89, 6.28, 48.71], [0.84, 10.18, 48.61], [-0.18, 0.43, 47.69], [-3.11, 4.33, 46.59], [-4.35, 6.28, 45.86], [1.35, 10.18, 45.64], [-0.85, 4.33, 45.41], [-2.08, 6.28, 44.75], [-4.81, 6.28, 43.5], [1.9, 10.18, 42.79], [-0.31, 0.43, 42.58], [-2.51, 6.28, 42.38], [-3.72, 4.33, 41.67], [1.46, 10.18, 40.42], [0.26, 0.43, 39.71], [-1.94, 6.28, 39.51], [-4.14, 4.33, 39.31], [-5.35, 6.28, 38.6], [-0.17, 0.43, 37.34], [-1.38, 6.28, 36.63], [-3.58, 4.33, 36.43], [-5.78, 6.28, 36.23], [0.92, 10.18, 35.52], [-1.81, 6.28, 34.26], [-3.02, 4.33, 33.55], [-5.22, 6.28, 33.35], [0.5, 10.18, 33.15], [-0.71, 4.33, 32.44], [-3.5, 4.34, 31.2], [-4.72, 6.29, 30.48], [1.01, 10.19, 30.25], [-1.19, 4.32, 30.11], [-2.37, 6.27, 29.43], [-5.24, 6.29, 28.15], [1.59, 10.23, 27.2], [-0.73, 4.35, 27.23], [-2.76, 6.34, 27.11], [-3.93, 4.42, 26.69]], "relaxed_positions_A": [[-1.31, 7.48, 6.9], [-0.41, 9.06, 8.06], [-3.97, 5.18, 7.83], [2.65, 6.82, 8.54], [1.41, 8.64, 9.24], [-5.12, 4.57, 9.7], [-1.35, 6.27, 10.35], [-0.04, 8.06, 10.9], [-3.95, 4.0, 11.58], [0.0, 11.61, 12.13], [1.35, 7.52, 12.71], [2.64, 9.28, 13.3], [-6.6, 5.17, 13.86], [0.0, 6.94, 14.48], [3.92, 8.71, 15.07], [0.0, 10.47, 15.66], [1.32, 6.39, 16.28], [2.64, 8.13, 16.84], [1.35, 9.89, 17.43], [-5.28, 5.8, 18.01], [-1.32, 7.55, 18.57], [0.0, 9.32, 19.19], [-3.96, 5.22, 19.77], [2.67, 6.97, 20.42], [1.34, 8.78, 20.95], [-5.21, 4.61, 21.56], [-1.26, 6.42, 22.1], [0.02, 8.21, 22.69], [-4.04, 4.0, 23.44], [-2.91, 5.92, 23.49], [1.05, 7.67, 24.54], [2.23, 9.49, 25.13], [1.33, 1.63, 6.9], [2.22, 3.2, 8.06], [6.58, 5.18, 7.83], [-2.63, 6.82, 8.54], [-3.87, 8.64, 9.24], [5.43, 4.57, 9.7], [-6.63, 6.27, 10.35], [2.6, 2.21, 10.9], [-1.31, 9.86, 11.58], [2.64, 5.75, 12.13], [-3.92, 7.52, 12.71], [-2.64, 9.28, 13.3], [3.96, 5.17, 13.86], [-5.28, 6.94, 14.48], [-1.35, 8.71, 15.07], [2.64, 4.61, 15.66], [-3.96, 6.39, 16.28], [-2.64, 8.13, 16.84], [3.99, 4.04, 17.43], [5.28, 5.8, 18.01], [1.32, 1.7, 18.57], [2.64, 3.47, 19.19], [6.58, 5.26, 19.76], [-2.63, 6.98, 20.37], [-3.91, 8.82, 20.9], [5.28, 4.71, 21.52], [-6.41, 6.46, 21.99], [2.7, 2.42, 22.63], [-1.28, 9.99, 23.22], [-0.14, 0.2, 23.35], [-3.98, 7.67, 24.32], [-2.7, 9.48, 24.88], [3.97, 7.48, 6.9], [-3.05, 3.2, 8.06], [1.31, 5.18, 7.83], [0.01, 0.97, 8.54], [-1.23, 2.79, 9.24], [0.16, 4.57, 9.7], [3.93, 6.27, 10.35], [-2.68, 2.21, 10.9], [1.33, 4.0, 11.58], [-2.64, 5.75, 12.13], [-1.28, 1.66, 12.71], [0.0, 3.42, 13.3], [-1.32, 5.17, 13.86], [5.28, 6.94, 14.48], [1.28, 2.85, 15.07], [-2.64, 4.61, 15.66], [6.6, 6.39, 16.28], [0.0, 2.28, 16.84], [-1.28, 4.04, 17.43], [0.0, 5.8, 18.01], [3.96, 7.55, 18.57], [-2.64, 3.47, 19.19], [1.29, 5.23, 19.8], [-0.02, 1.18, 20.39], [-1.36, 2.94, 21.02], [0.01, 4.64, 21.58], [4.03, 6.46, 22.21], [-2.54, 2.33, 22.88], [1.32, 4.07, 23.37], [2.3, 6.09, 23.58], [-1.2, 1.72, 24.52], [0.75, 2.66, 25.19], [-1.49, 10.18, 49.13], [-2.75, 8.23, 49.0], [3.01, 4.33, 48.73], [0.82, 2.38, 48.63], [-0.2, 4.33, 47.72], [-3.13, 8.23, 46.61], [3.55, 4.32, 45.88], [1.34, 2.37, 45.67], [-0.87, 8.23, 45.44], [5.82, 4.32, 44.78], [3.08, 4.33, 43.52], [1.88, 2.37, 42.81], [-0.32, 4.33, 42.61], [5.39, 4.33, 42.41], [-3.73, 8.22, 41.7], [1.45, 2.38, 40.44], [0.24, 4.32, 39.73], [-1.96, 10.18, 39.53], [-4.16, 8.23, 39.33], [2.55, 4.32, 38.62], [-0.19, 4.33, 37.37], [-1.4, 10.18, 36.65], [-3.6, 8.23, 36.45], [2.12, 4.33, 36.25], [0.91, 2.37, 35.54], [-1.83, 10.18, 34.29], [-3.03, 8.23, 33.58], [2.68, 4.33, 33.38], [0.48, 2.38, 33.18], [-0.73, 8.22, 32.46], [-3.46, 8.21, 31.21], [3.26, 4.29, 30.52], [0.98, 2.37, 30.3], [-1.15, 8.22, 30.07], [5.56, 4.3, 29.4], [2.63, 4.3, 28.24], [1.49, 2.41, 27.32], [-0.51, 8.18, 27.01], [5.06, 4.36, 26.99], [-4.11, 8.2, 26.67], [-1.49, 2.38, 49.13], [5.17, 6.28, 49.0], [3.01, 8.23, 48.73], [0.82, 6.28, 48.63], [-0.2, 8.23, 47.72], [4.79, 6.28, 46.61], [3.55, 8.23, 45.88], [1.34, 6.28, 45.67], [7.05, 6.28, 45.44], [-2.1, 2.37, 44.78], [3.08, 8.23, 43.52], [1.88, 6.28, 42.81], [-0.32, 8.23, 42.61], [-2.52, 2.38, 42.41], [4.18, 6.27, 41.7], [1.45, 6.28, 40.44], [0.24, 8.23, 39.73], [-1.96, 2.37, 39.53], [3.75, 6.28, 39.33], [2.55, 8.22, 38.62], [-0.19, 8.23, 37.37], [-1.4, 2.37, 36.65], [4.32, 6.28, 36.45], [2.12, 8.23, 36.25], [0.91, 6.27, 35.54], [-1.83, 2.38, 34.29], [4.88, 6.28, 33.58], [2.68, 8.23, 33.38], [0.48, 6.28, 33.18], [7.19, 6.27, 32.46], [4.42, 6.28, 31.21], [3.17, 8.24, 30.58], [1.02, 6.27, 30.33], [6.73, 6.27, 30.07], [-2.44, 2.38, 29.49], [2.64, 8.25, 28.25], [1.54, 6.23, 27.49], [7.15, 6.34, 27.06], [-2.96, 2.4, 27.17], [3.77, 6.3, 26.76], [-1.49, 6.28, 49.13], [-2.75, 4.33, 49.0], [-4.9, 6.28, 48.73], [0.82, 10.18, 48.63], [-0.2, 0.43, 47.72], [-3.13, 4.32, 46.61], [-4.37, 6.28, 45.88], [1.34, 10.18, 45.67], [-0.87, 4.32, 45.44], [-2.1, 6.27, 44.78], [-4.83, 6.28, 43.52], [1.88, 10.18, 42.81], [-0.32, 0.42, 42.61], [-2.52, 6.28, 42.41], [-3.73, 4.32, 41.7], [1.45, 10.18, 40.44], [0.24, 0.42, 39.73], [-1.96, 6.28, 39.53], [-4.16, 4.33, 39.33], [-5.37, 6.27, 38.62], [-0.19, 0.43, 37.37], [-1.4, 6.28, 36.65], [-3.6, 4.33, 36.45], [-5.8, 6.28, 36.25], [0.91, 10.18, 35.54], [-1.83, 6.28, 34.29], [-3.03, 4.32, 33.58], [-5.24, 6.28, 33.38], [0.48, 10.18, 33.18], [-0.73, 4.32, 32.46], [-3.51, 4.34, 31.22], [-4.72, 6.29, 30.49], [0.99, 10.18, 30.29], [-1.19, 4.31, 30.13], [-2.37, 6.27, 29.44], [-5.26, 6.29, 28.16], [1.58, 10.22, 27.21], [-0.73, 4.35, 27.28], [-2.76, 6.33, 27.11], [-3.95, 4.41, 26.72]], "largest_force_eV_per_A": 0.041}, "run_times": ["structure search with the learned potential PET-MAD and D3 (216 atoms): 541 s on 16 vCPUs (AMD EPYC).", "r²SCAN+rVV10 potentials and edges of a bulk crystal in our DFT code, 2 runs (5 to 8 atoms): 6 s each on 16 vCPUs (AMD EPYC).", "HSE06 band edges of a bulk crystal in our DFT code, 2 runs (5 to 8 atoms): 8 to 15 s each on 16 vCPUs (AMD EPYC).", "r²SCAN+rVV10 relaxation of a slab in our DFT code, 5 runs (96 to 216 atoms): 66 to 632 s each on 16 vCPUs (AMD EPYC).", "r²SCAN+rVV10 single point of a slab in our DFT code, 5 runs (96 to 216 atoms): 24 to 184 s each on 16 vCPUs (AMD EPYC)."]}